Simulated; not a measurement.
{"material": "P6₃/mmc C(0001) on Pm-3m SrZrO₃(100)", "family": "metals on semiconductors and insulators", "design": {"substrate": "SrZrO3 Pm-3m", "film": "C P6_3/mmc", "fit": 1}, "method": "One abrupt interface between two stoichiometric slabs in vacuum, at 0 K, with the film strained to the substrate. Indices are on the axes of each space group's standard setting. Each crystal was relaxed beforehand in r²SCAN+rVV10 in VASP. The learned potential PET-MAD ranked its faces and endings, and with D3 chose the arrangement, and but for magnetic metals and some other magnets set the film's thinning and inner displacements and each slab's far face, which DFT holds as they are. r²SCAN+rVV10 in our DFT code (PAW, 480 eV, dipole correction) relaxed up to 6 Å on each side of the interface, and the same atoms of each slab alone, for up to three pairs of endings. The values are those of the pair with the highest work of separation less the cost of its two cuts, which is the potential's less what the bare slabs gain in DFT. Band edges are those of the unstrained bulk crystals in HSE06, plus any spin–orbit shift from r²SCAN in VASP, lined up by the atoms' potentials in each slab's middle, and followed to the interface along any field there.", "check_against_measurements": {"summary": "The barriers were compared with published measurements on 249 pairs, whatever face was measured and with a pair's two barriers related by its measured gap, and were 0.45 eV off for electrons and 0.53 for holes (root mean square), with the largest misses on wide gaps. Their differences between two substrates under one metal beat predicting none, though for electrons only narrowly without the gaps of over 5 eV, but those between two metals on one substrate didn't: they were 0.44 eV off against 0.38, though 70% of those measured at 0.2 eV or more had the right sign. The works were compared with those of 62 pairs, mostly from liquid drops on ceramics or glass and then raised by 28% (the median by which the solid metals' calculated surface energies exceed their liquids' measured surface tensions), and were 0.76 J/m² too high on average, most of all on nitrides, SiC and diamond, and their differences were worse than predicting none (1.04 against 0.54 J/m²). The dipole is unchecked. Where two metals' barriers were calculated to differ by 0.65 eV or more, the measured difference was typically a third of that, so a ranking of metals is the calculation's, and may not hold in real contacts. The 25 electron barriers that were calculated at 0.6 eV or less, with 1.5 eV or more for holes, were 0.5 eV too low on average. About a fifth of the library was added after this comparison: most of its magnets, ordered alloys and semimetals, every crystal of over 24 atoms, and those with Pr, Nd or a noble gas. Eleven electron barriers with those metals, seven of them Cr's, were then 0.77 eV off, or 0.43 without Cr on BN, which was 2.2 eV too low. Three more were stopped unfinished.", "properties": {"electron barrier": {"bar": "missed, with an error in a change of substrate of 0.63 eV, against a bar of 0.40 and 1.31 for predicting no change", "least_change_taken_as_resolved": "0.65 eV"}, "hole barrier": {"bar": "missed, with an error in a change of substrate of 0.80 eV, against a bar of 0.40 and 1.71 for predicting no change", "least_change_taken_as_resolved": "0.8 eV"}}, "failed": {"a barrier's change between two metals on one substrate": "an error of 0.44 eV, against a bar of 0.40 and 0.38 for predicting no change", "work of separation": "an error in a change of 1.04 J/m², against a bar of 0.45 and 0.54 for predicting no change"}}, "known_limit": "Against measurements of liquid metals on crystals with a gap, this method's works of separation did worse than predicting no change. They are those of ideal, clean faces, and can be many times the measured ones, above all on diamond, SiC and nitrides.", "warnings": ["Nothing tests how far the two crystals would react in time, or whether this interface could be grown. Other faces, endings or oxygen contents can give very different values."], "caution": "Some of these results are doubtful; see the notes after them.", "substrate": {"formula": "SrZrO3", "space_group": "Pm-3m", "lattice_lengths_A": [4.14, 4.14, 4.14], "face": "(100)", "cells_in_the_ending": 1, "outer_planes_before_relaxing": "ZrO₂, SrO at 2.1 Å", "on_the_relaxed_bare_face": "each element's outermost atom lies at a depth of 0.0 Å for O, 0.4 Å for Zr and 2.2 Å for Sr", "hse06_gap_eV": 4.85, "r2scan_rvv10_gap_without_spin_orbit_coupling_eV": 3.9, "spin_orbit_coupling_included": true, "bare_ionisation_energy_eV": 6.03, "bare_electron_affinity_eV": 1.18}, "film": {"formula": "C", "space_group": "P6_3/mmc", "lattice_lengths_A": [2.456, 2.456, 6.64], "face": "(0001)", "cells_in_the_ending": 1, "outer_planes_before_relaxing": "C₂, C₂ at 3.3 Å", "note": "The lattice lengths are the unstrained crystal's, and the bare levels the strained film's.", "bare_work_function_eV": 4.21}, "fit": "10 cells of C(0001) on 3 of SrZrO₃(100), with [1-100] along [010], in 51.4 Å² and 155 atoms; the film is strained by +1.1% and −2.7% in the plane and +0.1% along its normal", "values": {"electron_barrier_eV": 3.6, "hole_barrier_eV": 1.25, "work_of_separation_J_per_m2": 0.43, "shortest_distance_across_A": 3.1, "interface_dipole_eV": -0.57}, "standard_errors": {"electron_barrier_eV": 0.19, "hole_barrier_eV": 0.19, "interface_dipole_eV": 0.19}, "definitions": {"electron_barrier_eV": "The substrate's conduction edge less the Fermi level.", "hole_barrier_eV": "The Fermi level less the substrate's valence edge.", "work_of_separation_J_per_m2": "The energy to part the interface into two relaxed slabs, with the film still strained.", "shortest_distance_across_A": "The shortest distance between an atom of the substrate and one of the film.", "interface_dipole_eV": "How far joining raises the film's levels against the substrate's, from where a common vacuum level puts them.", "standard_errors": "Rough allowances for tied endings, a field in a slab, charge in r²SCAN's bands or a semimetal's gap on the k-mesh. They aren't statistical, and leave out the method's own error."}, "search": ["the learned potential PET-MAD, with D3's dispersion, relaxed 32 placings of 2 pairs of endings, and has a work of separation of 0.34 J/m² for this one", "SrZrO₃ ends, before relaxing and in one cell of its face, in ZrO₂, SrO at 2.1 Å", "C ends, before relaxing and in one cell of its face, in C₂, C₂ at 3.3 Å"], "other_endings": ["in the same DFT with SrZrO₃ ending in SrO, ZrO₂ at 2.1 Å, which ranks 0.04 J/m² behind: electron barrier 3.76 eV, hole barrier 1.09 eV, dipole −0.08 eV and work of separation 0.38 J/m², with a bare ionisation energy of 5.38 eV for SrZrO₃ and C–O nearest across (its joined cell's furthest atom, of O, moved 0.57 Å)"], "bonding": "shortest distance across 3.10 Å (C–O, the film's atom first); contacts within 1.17 times their covalent radii and 0.7 Å of both atoms' shortest: none", "structure": {"cell_A": [[4.14, 0.0, 0.0], [0.0, 12.419, 0.0], [0.0, 0.0, 46.08]], "symbols": "Sr O Zr O O Sr O Zr O O Sr O Zr O O Sr O Zr O O Sr O Zr O O Sr O Zr O O Sr O Zr O O Sr O Zr O O Sr O Zr O O Sr O Zr O O Sr O Zr O O Sr O Zr O O Sr O Zr O O Sr O Zr O O Sr O Zr O O C C C C C C C C C C C C C C C C C C C C C C C C C C C C C C C C C C C C C C C C C C C C C C C C C C C C C C C C C C C C C C C C C C C C C C C C C C C C C C C C", "substrate_atoms": 75, "positions_from_the_learned_potential_A": [[0.01, 0.01, 7.37], [2.05, 2.05, 7.06], [2.07, 2.07, 9.08], [4.14, 2.06, 9.14], [2.07, 12.42, 9.14], [4.14, 12.42, 11.27], [2.07, 2.07, 11.21], [2.07, 2.07, 13.27], [0.0, 2.07, 13.27], [2.07, 0.0, 13.27], [0.0, 0.0, 15.34], [2.07, 2.07, 15.34], [2.07, 2.07, 17.41], [0.0, 2.07, 17.41], [2.07, 0.0, 17.41], [0.0, 0.0, 19.48], [2.07, 2.07, 19.48], [2.07, 2.07, 21.54], [0.0, 2.06, 21.58], [2.08, 0.01, 21.4], [4.14, 0.04, 23.82], [2.07, 2.12, 23.64], [2.07, 2.08, 25.62], [0.0, 2.06, 25.51], [2.07, 0.01, 25.61], [0.01, 4.15, 7.37], [2.05, 6.19, 7.06], [2.07, 6.21, 9.08], [4.14, 6.2, 9.14], [2.07, 4.14, 9.14], [4.14, 4.14, 11.27], [2.07, 6.21, 11.21], [2.07, 6.21, 13.27], [0.0, 6.21, 13.27], [2.07, 4.14, 13.27], [0.0, 4.14, 15.34], [2.07, 6.21, 15.34], [2.07, 6.21, 17.41], [0.0, 6.21, 17.41], [2.07, 4.14, 17.41], [0.0, 4.14, 19.48], [2.07, 6.21, 19.48], [2.07, 6.19, 21.53], [0.0, 6.28, 21.47], [2.08, 4.13, 21.35], [4.14, 4.11, 23.82], [2.07, 5.9, 23.59], [2.07, 6.2, 25.53], [4.14, 6.23, 25.47], [2.07, 4.14, 25.68], [0.01, 8.29, 7.37], [2.05, 10.33, 7.06], [2.07, 10.35, 9.08], [4.14, 10.34, 9.14], [2.07, 8.28, 9.14], [4.14, 8.28, 11.27], [2.07, 10.35, 11.21], [2.07, 10.35, 13.27], [0.0, 10.35, 13.27], [2.07, 8.28, 13.27], [0.0, 8.28, 15.34], [2.07, 10.35, 15.34], [2.07, 10.35, 17.41], [0.0, 10.35, 17.41], [2.07, 8.28, 17.41], [0.0, 8.28, 19.48], [2.07, 10.35, 19.48], [2.07, 10.36, 21.53], [0.0, 10.26, 21.46], [2.08, 8.27, 21.73], [4.14, 8.29, 23.65], [2.07, 10.6, 23.59], [2.07, 10.36, 25.54], [4.14, 10.33, 25.49], [2.07, 8.28, 25.26], [0.75, 12.08, 39.02], [2.13, 12.08, 39.02], [0.72, 12.1, 35.49], [1.4, 0.92, 35.49], [0.74, 12.1, 32.03], [2.13, 12.1, 32.03], [0.68, 12.1, 28.65], [1.36, 0.92, 28.67], [0.75, 2.15, 39.02], [2.13, 2.15, 39.02], [0.72, 2.16, 35.49], [1.4, 3.4, 35.49], [0.74, 2.17, 32.04], [2.13, 2.17, 32.04], [0.68, 2.17, 28.69], [1.36, 3.41, 28.69], [2.82, 0.91, 39.02], [0.06, 0.91, 39.02], [2.79, 0.92, 35.49], [3.47, 2.16, 35.49], [2.81, 0.93, 32.04], [0.06, 0.93, 32.04], [2.75, 0.92, 28.67], [3.43, 2.16, 28.69], [0.75, 4.63, 39.02], [2.13, 4.63, 39.02], [0.72, 4.64, 35.49], [1.4, 5.89, 35.49], [0.74, 4.65, 32.04], [2.12, 4.65, 32.03], [0.68, 4.65, 28.67], [1.36, 5.89, 28.63], [2.82, 3.39, 39.02], [0.06, 3.39, 39.02], [2.79, 3.4, 35.49], [3.47, 4.64, 35.49], [2.81, 3.41, 32.04], [0.05, 3.41, 32.04], [2.75, 3.41, 28.69], [3.43, 4.65, 28.67], [0.75, 7.12, 39.02], [2.13, 7.12, 39.02], [0.72, 7.13, 35.49], [1.4, 8.37, 35.49], [0.74, 7.14, 32.02], [2.13, 7.14, 32.02], [0.68, 7.13, 28.63], [1.36, 8.37, 28.64], [2.82, 5.88, 39.02], [0.06, 5.88, 39.02], [2.79, 5.89, 35.49], [3.47, 7.13, 35.49], [2.81, 5.89, 32.03], [0.06, 5.89, 32.03], [2.75, 5.89, 28.63], [3.43, 7.13, 28.63], [0.75, 9.6, 39.02], [2.13, 9.6, 39.02], [0.72, 9.61, 35.49], [1.4, 10.85, 35.49], [0.74, 9.62, 32.02], [2.13, 9.62, 32.02], [0.68, 9.61, 28.63], [1.36, 10.86, 28.62], [2.82, 8.36, 39.02], [0.06, 8.36, 39.02], [2.79, 8.37, 35.49], [3.47, 9.61, 35.49], [2.81, 8.38, 32.02], [0.06, 8.38, 32.02], [2.75, 8.37, 28.63], [3.43, 9.61, 28.63], [2.82, 10.84, 39.02], [0.06, 10.84, 39.02], [2.79, 10.85, 35.49], [3.47, 12.1, 35.49], [2.81, 10.86, 32.02], [0.06, 10.86, 32.02], [2.75, 10.86, 28.62], [3.43, 12.1, 28.65]], "relaxed_positions_A": [[0.01, 0.01, 7.37], [2.05, 2.05, 7.06], [2.07, 2.07, 9.08], [4.14, 2.06, 9.14], [2.07, 12.42, 9.14], [4.14, 12.42, 11.27], [2.07, 2.07, 11.21], [2.07, 2.07, 13.27], [0.0, 2.07, 13.27], [2.07, 0.0, 13.27], [0.0, 0.0, 15.34], [2.07, 2.07, 15.34], [2.07, 2.07, 17.41], [0.0, 2.07, 17.41], [2.07, 0.0, 17.41], [0.0, 0.0, 19.48], [2.07, 2.07, 19.48], [2.07, 2.07, 21.53], [-0.0, 2.07, 21.61], [2.07, 0.01, 21.46], [4.14, 0.03, 23.77], [2.07, 2.17, 23.64], [2.07, 2.09, 25.6], [-0.0, 2.06, 25.5], [2.07, 0.02, 25.64], [0.01, 4.15, 7.37], [2.05, 6.19, 7.06], [2.07, 6.21, 9.08], [4.14, 6.2, 9.14], [2.07, 4.14, 9.14], [4.14, 4.14, 11.27], [2.07, 6.21, 11.21], [2.07, 6.21, 13.27], [0.0, 6.21, 13.27], [2.07, 4.14, 13.27], [0.0, 4.14, 15.34], [2.07, 6.21, 15.34], [2.07, 6.21, 17.41], [0.0, 6.21, 17.41], [2.07, 4.14, 17.41], [0.0, 4.14, 19.48], [2.07, 6.21, 19.48], [2.07, 6.19, 21.53], [-0.0, 6.27, 21.52], [2.07, 4.13, 21.38], [4.14, 4.1, 23.73], [2.07, 5.88, 23.6], [2.07, 6.18, 25.53], [4.14, 6.24, 25.5], [2.07, 4.14, 25.79], [0.01, 8.29, 7.37], [2.05, 10.33, 7.06], [2.07, 10.35, 9.08], [4.14, 10.34, 9.14], [2.07, 8.28, 9.14], [4.14, 8.28, 11.27], [2.07, 10.35, 11.21], [2.07, 10.35, 13.27], [0.0, 10.35, 13.27], [2.07, 8.28, 13.27], [0.0, 8.28, 15.34], [2.07, 10.35, 15.34], [2.07, 10.35, 17.41], [0.0, 10.35, 17.41], [2.07, 8.28, 17.41], [0.0, 8.28, 19.48], [2.07, 10.35, 19.48], [2.07, 10.36, 21.53], [-0.0, 10.28, 21.49], [2.07, 8.27, 21.74], [4.14, 8.28, 23.67], [2.07, 10.57, 23.61], [2.07, 10.36, 25.55], [4.14, 10.34, 25.55], [2.07, 8.27, 25.33], [0.59, 12.09, 38.93], [1.98, 12.09, 38.93], [0.56, 12.11, 35.4], [1.24, 0.93, 35.4], [0.8, 12.11, 32.05], [2.19, 12.11, 32.05], [0.64, 12.12, 28.69], [1.32, 0.94, 28.71], [0.59, 2.16, 38.93], [1.98, 2.16, 38.93], [0.56, 2.17, 35.4], [1.24, 3.41, 35.4], [0.8, 2.18, 32.05], [2.19, 2.18, 32.05], [0.63, 2.18, 28.73], [1.32, 3.42, 28.73], [2.66, 0.92, 38.93], [-0.09, 0.92, 38.93], [2.63, 0.93, 35.4], [3.31, 2.17, 35.4], [2.87, 0.93, 32.05], [0.12, 0.93, 32.05], [2.71, 0.94, 28.72], [3.38, 2.18, 28.73], [0.59, 4.64, 38.93], [1.98, 4.64, 38.93], [0.56, 4.65, 35.4], [1.24, 5.9, 35.4], [0.8, 4.66, 32.05], [2.19, 4.66, 32.05], [0.63, 4.66, 28.71], [1.31, 5.91, 28.68], [2.66, 3.4, 38.93], [-0.09, 3.4, 38.93], [2.63, 3.41, 35.4], [3.31, 4.65, 35.4], [2.87, 3.42, 32.05], [0.12, 3.42, 32.05], [2.7, 3.42, 28.73], [3.39, 4.67, 28.71], [0.59, 7.13, 38.93], [1.98, 7.13, 38.93], [0.56, 7.14, 35.4], [1.24, 8.38, 35.4], [0.8, 7.14, 32.05], [2.19, 7.14, 32.05], [0.63, 7.15, 28.69], [1.31, 8.39, 28.7], [2.66, 5.89, 38.93], [-0.09, 5.89, 38.93], [2.63, 5.9, 35.4], [3.31, 7.14, 35.4], [2.87, 5.9, 32.05], [0.12, 5.9, 32.05], [2.7, 5.91, 28.69], [3.38, 7.15, 28.69], [0.59, 9.61, 38.93], [1.98, 9.61, 38.93], [0.56, 9.62, 35.4], [1.24, 10.86, 35.4], [0.8, 9.63, 32.04], [2.19, 9.63, 32.04], [0.63, 9.63, 28.69], [1.31, 10.87, 28.68], [2.66, 8.37, 38.93], [-0.09, 8.37, 38.93], [2.63, 8.38, 35.4], [3.31, 9.62, 35.4], [2.87, 8.39, 32.04], [0.12, 8.39, 32.04], [2.7, 8.39, 28.7], [3.38, 9.63, 28.69], [2.66, 10.85, 38.93], [-0.09, 10.85, 38.93], [2.63, 10.86, 35.4], [3.31, 12.11, 35.4], [2.87, 10.87, 32.04], [0.12, 10.87, 32.05], [2.7, 10.88, 28.68], [3.39, 12.12, 28.69]], "largest_force_eV_per_A": 0.131}, "notes_on_the_results": {"warnings": ["C has few states at its Fermi level, which its faces, strain or doping can therefore move, and it's calculated without spin–orbit coupling. On this k-mesh its slab shows a gap of 0.37 eV, within which that level is unsure, and the standard errors allow half of it."]}, "run_times": ["structure search with the learned potential PET-MAD and D3 (155 atoms): 602 s on 16 vCPUs (AMD EPYC).", "r²SCAN+rVV10 potentials and edges of a bulk crystal in our DFT code (5 atoms): 4 s on 16 vCPUs (AMD EPYC).", "HSE06 band edges of a bulk crystal in our DFT code (5 atoms): 7 s on 16 vCPUs (AMD EPYC).", "r²SCAN+rVV10 relaxation of a slab in our DFT code, 5 runs (75 to 155 atoms): 96 to 955 s each on 16 vCPUs (Intel Xeon).", "r²SCAN+rVV10 single point of a slab in our DFT code, 2 runs (155 atoms): 396 to 409 s each on 60 vCPUs (Intel Xeon).", "r²SCAN+rVV10 single point of a slab in our DFT code, 3 runs (75 to 80 atoms): 185 to 506 s each on 16 vCPUs (Intel Xeon)."]}